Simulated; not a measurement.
{"material": "Pm-3m YbPd(111) on P6₃/mmc MnTe(0001)", "family": "metals on semiconductors and insulators", "design": {"substrate": "MnTe", "film": "YbPd", "fit": 1}, "method": "Our DFT code. r²SCAN+rVV10 with PAW at 480 eV and a dipole correction, on two stoichiometric slabs that meet at one interface, in vacuum. A metal's slab is about 12 Å thick, and another's about 18 to 22 Å, or less in the densest crystals. The learned potential PET-MAD, with D3, thins the strained film, relaxes each slab's far face, and searches the placings of a few stored endings. It moves a magnetic metal, and some other magnets, only as a whole, and those thin as a usual metal does. For up to three pairs of endings, DFT then relaxes up to 6 Å on each side of the interface, with the rest of the film rigid, and the same atoms of each slab alone. The values are those of the pair with the highest work of separation less the cost of its two cuts, which is the potential's less what the bare slabs gain in DFT. Band edges are the unstrained bulk crystals' in HSE06, plus spin–orbit shifts from r²SCAN in VASP where an element is as heavy as Cu (in a magnet, only with Se, Br, Te or I). They are lined up by the atoms' potentials in each slab's middle, and followed to the interface along any field there. Where a metal's carriers enter r²SCAN's own bands, they are read just behind the relaxed atoms. The crystals were relaxed once beforehand in VASP's r²SCAN+rVV10, and PET-MAD ranked their faces.", "check_against_measurements": {"summary": "The barriers were compared with published measurements on 249 pairs, whatever face was measured and with a pair's two barriers related by its measured gap, and were 0.45 eV off for electrons and 0.53 for holes (root mean square), with the largest misses on wide gaps. Their differences between two substrates under one metal beat predicting none, though for electrons only narrowly without the gaps of over 5 eV, but those between two metals on one substrate didn't: they were 0.44 eV off against 0.38, though 70% of those measured at 0.2 eV or more had the right sign. The works were compared with those of 62 pairs, mostly from liquid drops on ceramics or glass and then raised by 28% (the median by which the solid metals' calculated surface energies exceed their liquids' measured surface tensions), and were 0.76 J/m² too high on average, most of all on nitrides, SiC and diamond, and their differences were worse than predicting none (1.04 against 0.54 J/m²). The dipole is unchecked. Where two metals' barriers were calculated to differ by 0.65 eV or more, the measured difference was typically a third of that, so a ranking of metals is the calculation's, and may not hold in real contacts. The 25 electron barriers that were calculated at 0.6 eV or less, with 1.5 eV or more for holes, were 0.5 eV too low on average. About a fifth of the library was added after this comparison: most of its magnets, ordered alloys and semimetals, every crystal of over 24 atoms, and those with Pr, Nd or a noble gas. Eleven electron barriers with those metals, seven of them Cr's, were then 0.77 eV off, or 0.43 without Cr on BN, which was 2.2 eV too low. Three more were stopped unfinished.", "properties": {"electron barrier": {"bar": "missed, with an error in a change of substrate of 0.63 eV, against a bar of 0.40 and 1.31 for predicting no change", "least_change_taken_as_resolved": "0.65 eV"}, "hole barrier": {"bar": "missed, with an error in a change of substrate of 0.80 eV, against a bar of 0.40 and 1.71 for predicting no change", "least_change_taken_as_resolved": "0.8 eV"}}, "failed": {"a barrier's change between two metals on one substrate": "an error of 0.44 eV, against a bar of 0.40 and 0.38 for predicting no change", "work of separation": "an error in a change of 1.04 J/m², against a bar of 0.45 and 0.54 for predicting no change"}}, "known_limit": "Against measurements of liquid metals on crystals with a gap, this method's works of separation did worse than predicting no change. They are those of ideal, clean faces, and can be many times the measured ones, above all on diamond, SiC and nitrides.", "no_result": "The electrons did not reach self-consistency.", "run_times": ["structure search with the learned potential PET-MAD and D3 (92 atoms): 170 s on 16 vCPUs (Intel Xeon).", "r²SCAN+rVV10 potentials and edges of a bulk crystal in our DFT code (4 atoms): 6 s on 16 vCPUs (AMD EPYC).", "HSE06 band edges of a bulk crystal in our DFT code (4 atoms): 14 s on 16 vCPUs (AMD EPYC).", "r²SCAN+rVV10 relaxation of a slab in our DFT code (56 atoms): 316 s on 16 vCPUs (Intel Xeon).", "r²SCAN+rVV10 relaxation of a slab in our DFT code, 2 runs (36 atoms): 388 to 435 s each on 16 vCPUs (Intel Xeon).", "r²SCAN+rVV10 single point of a slab in our DFT code (56 atoms): 197 s on 16 vCPUs (Intel Xeon).", "r²SCAN+rVV10 single point of a slab in our DFT code, 2 runs (36 atoms): 237 to 343 s each on 16 vCPUs (Intel Xeon)."]}